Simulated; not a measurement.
{"property": "segregation of a dopant, solute or vacancy to a planar fault", "host": "ZnO", "host_structure": "wurtzite", "fault": "I1 stacking fault on (0 0 0 1)", "guest": "Be on a site of Zn, neutral", "series": ["Guests on sites of Zn at the I1 stacking fault on (0 0 0 1) in wurtzite ZnO"], "definition": "A segregation energy is that of the cell with the guest at a site, less that with it at the reference, 11.4 Å from the fault's middle. A negative one means that the fault binds the guest. The record is for this charge alone, which needn't be the stable one.", "method": "r²SCAN, with plane waves and PAW, in a fixed periodic cell of 216 sites, in which the faults lie 23 Å apart and the guest 11.2 Å from its images. The learned potential PET-MAD, which knows no charge, relaxed 24 starts, with the guest or its neighbours pushed off each site. r²SCAN relaxed every atom, from each ideal site, shaken and without symmetry. The plane waves faded out smoothly about a cutoff of 540 eV, with Gaussian smearing of 0.01 eV, and energies are taken to zero width. The k-mesh was 2×2×1, shifted off Γ. The DFT code's search for lower electronic states ran on each final structure, and included magnetic ones. HSE06 and PBEsol repeated the main sites as single points on r²SCAN's structures, at 510 and 510 eV. The structures were scaled by 0.999 for PBEsol, which brings the pure host to that functional's own volume. There is no spin–orbit coupling, and no vibration or temperature. Neighbours are listed out to 2.40 Å, or to 1.22 times the nearest one's distance if that is more.", "known_errors": "No segregation energy has been checked against a measurement. Wider or longer cells moved ten guests' energies by 0.003 eV (3%) on average, and at most by 0.019. A search with about three times the starts, and harder shakes, changed one of 32 cases drawn at random by over 0.01 eV: an interstitial H, by 0.08. None of those guests had a lone pair.", "segregation_energy_on_the_site_nearest_the_fault's_middle_eV": {"r2SCAN": 0.019, "HSE06": 0.025, "PBEsol": 0.013}, "agreement": "The methods agree on the sign. They span 0.012, or 63% of their mean size.", "lowest_site_near_the_fault": {"height_ang": -3.6, "segregation_energy_eV": {"r2SCAN": 0.0, "HSE06": 0.0, "PBEsol": 0.0}}, "sites": [{"height_ang": -0.99, "segregation_energy_eV": {"r2SCAN": 0.019, "HSE06": 0.025, "PBEsol": 0.013}, "r2SCAN": {"without_the_guest": {"stacking": "cubic", "neighbours_ang": "3 O at 1.971, 1 O at 1.983", "bader_charge_e": 1.29}, "neighbours_ang": "1 O at 1.700, 3 O at 1.707", "move_off_the_site_ang": 0.01, "bader_charge_e": 1.77, "gap_on_a_mesh_that_misses_the_band_edges_eV": 1.91}}, {"height_ang": 1.62, "segregation_energy_eV": {"r2SCAN": 0.005, "HSE06": 0.011, "PBEsol": 0.004}, "r2SCAN": {"without_the_guest": {"stacking": "hexagonal", "neighbours_ang": "3 O at 1.971, 1 O at 1.978", "bader_charge_e": 1.28}, "neighbours_ang": "1 O at 1.692, 3 O at 1.710", "move_off_the_site_ang": 0.03, "bader_charge_e": 1.77, "gap_on_a_mesh_that_misses_the_band_edges_eV": 1.9}}, {"height_ang": -3.6, "segregation_energy_eV": {"r2SCAN": 0.0, "HSE06": 0.0, "PBEsol": 0.0}, "r2SCAN": {"without_the_guest": {"stacking": "hexagonal", "neighbours_ang": "3 O at 1.971, 1 O at 1.978", "bader_charge_e": 1.29}, "neighbours_ang": "1 O at 1.695, 3 O at 1.709", "move_off_the_site_ang": 0.02, "bader_charge_e": 1.77, "gap_on_a_mesh_that_misses_the_band_edges_eV": 1.91}}, {"height_ang": 4.23, "segregation_energy_eV": {"r2SCAN": 0.001}, "r2SCAN": {"without_the_guest": {"stacking": "hexagonal", "neighbours_ang": "3 O at 1.971, 1 O at 1.978", "bader_charge_e": 1.29}, "neighbours_ang": "1 O at 1.694, 3 O at 1.709", "move_off_the_site_ang": 0.02, "bader_charge_e": 1.77, "gap_on_a_mesh_that_misses_the_band_edges_eV": 1.88}}, {"height_ang": 9.44, "segregation_energy_eV": {"r2SCAN": 0.0}, "r2SCAN": {"without_the_guest": {"stacking": "hexagonal", "neighbours_ang": "3 O at 1.971, 1 O at 1.978", "bader_charge_e": 1.29}, "neighbours_ang": "1 O at 1.694, 3 O at 1.709", "move_off_the_site_ang": 0.02, "bader_charge_e": 1.77, "gap_on_a_mesh_that_misses_the_band_edges_eV": 1.87}}, {"height_ang": -11.42, "role": "the reference", "stands_at_eV": 0.0, "r2SCAN": {"without_the_guest": {"stacking": "hexagonal", "neighbours_ang": "3 O at 1.971, 1 O at 1.978", "bader_charge_e": 1.29}, "neighbours_ang": "1 O at 1.694, 3 O at 1.709", "move_off_the_site_ang": 0.02, "bader_charge_e": 1.77, "gap_on_a_mesh_that_misses_the_band_edges_eV": 1.87}}], "change_in_the_fault's_energy_for_each_percent_of_those_sites_mJ_per_m2": {"about": "It's an estimate for dilute guests spread at random, with no segregation. One part sums the energies on the 4 atomic planes of Zn nearest the fault, and is uncertain by about 0.4, from the reference alone. The other is from the clean fault's energies in the DFT code under biaxial strains of ±2%, as each per cent changes the lattice by −0.173%, taken as alike along all axes.", "r2SCAN": -0.7, "its_parts": {"from_the_sites": 0.4, "from_the_lattice": -1.2}}, "relaxation_volume_at_the_reference_from_the_cell's_pressure_r2SCAN_ang3": -12.3, "clean_fault_r2SCAN": {"energy_mJ_per_m2": 34.0, "expansion_along_the_normal_ang": 0.012, "volume_for_each_site_ang3": 11.82}, "perfect_crystal_r2SCAN": {"space_group": "P6_3mc (186)", "unstrained_cell_to_which_the_indices_refer": {"a_ang": 3.236, "b_ang": 3.236, "c_ang": 5.212, "alpha": 90.0, "beta": 90.0, "gamma": 120.0}, "bulk_modulus_at_fixed_shape_and_sites_GPa": 150, "unstrained_gap_eV": 1.26}, "structures_r2SCAN": {"about": "The atoms are those nearest the guest, in Å from it, with z along the fault's normal.", "cell_ang": [[9.707, -5.604, 0.0], [0.0, 11.208, 0.0], [-1.618, 0.934, 23.465]], "at_a_height_of_-0.99_ang": ["Be 0.000 0.000 0.000", "O 0.000 0.000 1.700", "O 1.398 -0.807 -0.555", "O 0.000 1.615 -0.555", "O -1.398 -0.807 -0.556", "Zn 0.000 -1.815 2.529", "Zn 1.572 0.907 2.529", "Zn -1.571 0.907 2.529", "Zn 1.574 -0.909 -2.545", "Zn -0.001 1.818 -2.545", "Zn -1.575 -0.909 -2.545", "Zn 3.154 -0.004 -0.015", "Zn -1.581 -2.730 -0.015", "Zn 1.580 -2.730 -0.015", "Zn -3.154 -0.004 -0.015", "Zn 1.574 2.734 -0.015", "Zn -1.574 2.734 -0.015", "O -0.001 0.000 -3.277"], "at_the_reference": ["Be 0.000 0.000 0.000", "O 0.000 0.000 1.694", "O -1.399 -0.808 -0.557", "O 1.399 -0.808 -0.557", "O 0.000 1.616 -0.557", "Zn -1.571 -0.907 2.519", "Zn 1.571 -0.907 2.519", "Zn 0.000 1.814 2.519", "Zn -1.575 -0.909 -2.548", "Zn 1.575 -0.909 -2.549", "Zn 0.000 1.819 -2.548", "Zn 1.580 2.732 -0.023", "Zn 3.156 0.003 -0.023", "Zn -1.575 -2.734 -0.023", "Zn 1.576 -2.734 -0.023", "Zn -3.156 0.003 -0.023", "Zn -1.580 2.732 -0.023", "O 0.000 0.000 -3.280"]}, "run_times": ["r²SCAN relaxation of the perfect crystal, in the DFT code (4 atoms): 13 s on 8 vCPUs (AMD EPYC).", "r²SCAN relaxation of a fault, with single points of it and of the perfect crystal, in the DFT code (18 atoms): 54 s on 16 vCPUs (AMD EPYC).", "a search of a guest's sites and forms on the learned potential PET-MAD (216 atoms): 107 s on 16 vCPUs (Intel Xeon).", "r²SCAN runs of the wide cell without a guest, in the DFT code, 2 runs (216 atoms): 32 to 176 s each on 16 vCPUs (AMD EPYC, Intel Xeon 6975P-C).", "r²SCAN relaxation and single point of a guest at one site, in the DFT code, 6 runs (216 atoms): 251 to 660 s each on 16 vCPUs (AMD EPYC, Intel Xeon).", "HSE06 single points on r²SCAN's structures, in the DFT code (216 atoms): 96 s on one H100.", "PBEsol search for the perfect crystal's volume, in the DFT code (4 atoms): 4 s on 8 vCPUs (AMD EPYC).", "PBEsol single points on r²SCAN's structures, in the DFT code, 4 runs (216 atoms): 156 to 375 s each on 16 vCPUs (AMD EPYC, Intel Xeon)."]}